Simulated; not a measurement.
{"reaction": "MoO2Cl2 + Si2H6 → Mo(SiH3O)2Cl2", "what": "[3+2] addition in the gas: the Si–SiH3 bond of Si2H6 splits between two oxo ligands, which reduces the Mo.", "about": "One reaction of two uncharged molecules in the gas. The first is a precursor for atomic layer or chemical vapour deposition, a fragment of one or the product of its earlier exchanges, and the other a co-reactant, etchant, by-product or radical that it may meet. Such reactions run where doses overlap, and are only analogues of those on a surface. The reaction was listed by rule, so the same pair may react faster in another way, and its molecules may never have been made. Each is taken as a monomer, though some, such as BH3 and many of Al's, dimerise. Formulas show which atoms are joined, and no multiple bonds.", "method": {"program": "PySCF 2.15.1, in Gaussian basis sets with density fitting. Elements beyond Kr have scalar-relativistic core potentials, and lighter ones no relativity.", "search": "The learned potential OrbMol-v2 searched each molecule's shapes, conformers and spins. It sought the path from random guesses with the bonds half made, and by drawing the free molecules together, and followed each saddle down on both sides. Isomers of one complex are taken to interconvert freely.", "structures": "The lowest few forms of each molecule and the lowest path's saddles were relaxed in ωB97X-D3(BJ), in def2-TZVP with def2-SVP on C and H. So were that path's intermediates, and the reactants' complex and the deepest one where the potential binds them by over 34 kJ/mol, in one whole spin. That functional also gave the harmonic vibrations (by finite differences), the dipoles, the Mayer bond orders and the Hirshfeld charges, whose free atoms are spherical, spin-restricted Hartree–Fock ones.", "energies": "Single points on those structures in def2-TZVPD, with no counterpoise correction. ωB97M-V is the main method, and each molecule has the spin that is lowest in it. Open shells are unrestricted, and so is a singlet saddle, pair's complex or molecule with a partly filled d shell, where ωB97X-D3(BJ) finds that lower. Those states were tested for stability only in that functional, from which the others start. The d⁰ molecules of Cr, Ru and Os were tested too, unless a doubt says otherwise, but are taken as open shells only where all four functionals prefer that by 8 kJ/mol or more, since exact exchange favours it. Other singlet molecules are restricted and untested. r²SCAN has no exact exchange, and usually puts barriers too low. Spin–orbit coupling is left out, but for the levels of free O, OH and halogen atoms, which are from separate first-order PBE0 runs in our DFT code.", "CCSD(T)": "On restricted Hartree–Fock orbitals with a frozen core, in def2-TZVPP, plus MP2's change on going to def2-QZVPP. It isn't extrapolated to a complete basis. Transition metals' outer s and p shells, and the d shells of Ga to Br and In to I, are correlated in these valence bases with no counterpoise correction, which overbinds their saddles and complexes (by up to 26 kJ/mol, or 39%, in a few tests in MP2).", "thermal_terms": "Ideal gases at 1 bar, of rigid rotors with unscaled harmonic vibrations, each in one conformer. The entropy of modes under about 100 cm⁻¹ is damped by Grimme's formula. All the methods share these terms."}, "known_errors": ["Against measurements on small molecules, ωB97M-V missed three of our five marks. Its reaction enthalpies are off by 7 kJ/mol on average (8%) in 27 cases with no transition metal, which passed, and by 20 (24%) in 14 with one, which missed. Its 16 rates of abstraction are off threefold on average, which passed. Its 12 other rates are off twentyfold, and their changes between like cases by 106%, which missed. The worst are its only two of transition metals: Ti(NMe2)4 with NH3 is ten million times too slow, for no known reason, and Fe(CO)4 with H2, which changes spin, 20,000 times too fast. Its 20 activation energies are off by 7 kJ/mol (42%), which missed. In that order CCSD(T), which lacks that Ti case, is off by 6%, 16%, elevenfold, eightfold and 21%. Four more cases have no calculated rate. Nearly all the rates are of silanes and germanes, and none is of Mo, W, Ru, Rh or Ir, nor of an exchange between centres, a silylation, an addition to an oxo or a transfer of O.", "In 47 random cases with a rate, most of them small, a separate search from other random starts gave one over ten times higher in 1 (2%), by 300,000 times, and over ten times lower in 2.", "DFT refines only the potential's lowest saddle for a stage, unless that fails. "], "molecules": {"MoO2Cl2": {"spin": "singlet", "charges_e": ["Mo +0.89"], "dipole_D": 1.02, "symmetry_number": 2}, "Si2H6": {"spin": "singlet", "reacting_bonds": ["Si–Si 2.33 Å, order 0.95"], "charges_e": ["Si +0.20"], "dipole_D": 0.0, "symmetry_number": 6}, "Mo(SiH3O)2Cl2": {"spin": "triplet", "other_spins_over_it_kJ_mol": {"singlet, as one determinant that mixes spins (⟨S²⟩ is 0.96 in ωB97M-V), so the pure spin's gap can be twice this": {"ωB97M-V": 34.1, "PW6B95-D3(BJ)": 31.8, "PBE0-D3(BJ)": 34.7, "r²SCAN-D4": 41.3}}, "reacting_bonds": ["Si–O 1.67 Å, order 0.99"], "charges_e": ["Mo +0.79", "Si +0.39", "Si +0.39"], "dipole_D": 1.97, "symmetry_number": 1}}, "the_parted_bond_in_the_product": "Si–Si 5.40 Å, order 0.00", "reaction_enthalpy_at_298_K_kJ_mol": {"ωB97M-V": -195.8, "PW6B95-D3(BJ)": -170.4, "PBE0-D3(BJ)": -156.3, "r²SCAN-D4": -119.8, "CCSD(T)": -138.6, "range": "76.0 kJ/mol, 49% of their mean size", "signs": "agree"}, "of_which_zero_point_kJ_mol": 9.0, "reaction_entropy_at_298_K_J_mol_K": -131.6, "ωB97M-V_reaction_free_energy_at_1_bar_kJ_mol": {"100 °C": -145.2, "200 °C": -129.7, "300 °C": -114.1, "400 °C": -98.4}, "paths": [{"whole_spin": "singlet", "tries": 240, "path": "None was found, which doesn't show that the reaction is slow."}, {"whole_spin": "triplet", "tries": 240, "path": "None was found, which doesn't show that the reaction is slow."}], "run_times": ["search over shapes, conformers and spins, with the learned potential OrbMol-v2, 3 runs (5 to 13 atoms): 16 to 107 s each on 4 vCPUs (AMD EPYC, Intel Xeon).", "ωB97X-D3(BJ) relaxations and vibrations, and single points in four functionals, in PySCF, 2 runs (5 to 13 atoms): 182 to 3,205 s each on 8 vCPUs (AMD EPYC, Intel Xeon).", "ωB97X-D3(BJ) relaxations and vibrations, and single points in four functionals, in PySCF (8 atoms): 60 s on 4 vCPUs (AMD EPYC).", "search for a reaction's path, with the learned potential OrbMol-v2, 4 runs (13 atoms): 294 to 957 s each on 16 vCPUs (AMD EPYC, Intel Xeon).", "CCSD(T) in a triple-zeta basis, and MP2 in that and a quadruple-zeta one, in PySCF (5 atoms): 304 s on 8 vCPUs (AMD EPYC).", "CCSD(T) in a triple-zeta basis, and MP2 in that and a quadruple-zeta one, in PySCF (8 atoms): 59 s on 4 vCPUs (AMD EPYC).", "CCSD(T) in a triple-zeta basis, and MP2 in that and a quadruple-zeta one, in PySCF (13 atoms): 8,845 s on 32 vCPUs (AMD EPYC)."]}